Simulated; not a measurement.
{"formula": "Sr2Ni5Sn4", "space_group": "C2/m", "property": "orbital make-up of the electronic states", "method": {"name": "r²SCAN, with Löwdin's projections of the states", "program": "our DFT code", "known_error": "In our tests on 61 crystals, our DFT code and VASP agreed within 0.05 eV on a centre and 1 point on a share nine times in ten, but another choice of orbitals often changes a share by 10 to 60% of itself, and typically moves a centre by 0.1 eV, or by 0.3 for an early metal's d and 0.7 for a metal's p."}, "notes": ["Our DFT code projects the states on free atoms' orbitals, made orthogonal by Löwdin's method, and our own script averages over energy, so counts and shares are approximate.", "A shell's centre is the mean energy of the middle 80% of its filled states, over all its element's atoms, and its marks are the means around their 10% and 90% points. Its count includes its share of the bonds, so a formally empty shell has one too.", "Energies are from the Fermi level, and states are counted down to −12 eV, or −17 for Sn 5s and Sn 5p. A shell may have gaps between its marks, so its centre is a mean and needn't be a level. Weight in a distant band can pull a mark far out, and the centre too.", "Densities of states are of both spins, and are converged to about 5%, except beside narrow peaks and in dips. Those at the Fermi level are averaged over about 0.1 eV, so beside a steep edge they take in its tail.", "The rest of the states lies in shells that aren't named, such as most elements' outer s, or in no orbital, as between the atoms. Most metals' empty p shells aren't projected on, so their neighbours' counts and shares take in part of that weight.", "The empty d shell of Sr is projected on for the shares, and not for the counts.", "The d shell of Sr is wide enough to take in part of the neighbours' states, so its weight at the Fermi level can be too high.", "These states are calculated without spin–orbit coupling, which would split Sn 5p."], "caution": "The crystal's structure or ground state is in some doubt; see the notes after the results.", "structure": {"cell": {"a": 12.778, "b": 4.207, "c": 9.23, "beta": 113.45}, "sites": [["Sr", "4i", 0.311, 0, 0.3407], ["Ni", "2a", 0, 0, 0], ["Ni", "4i", 0.1424, 0, 0.8901], ["Ni", "4i", 0.4822, 0, 0.7992], ["Sn", "4i", 0.0411, 0, 0.3537], ["Sn", "4i", 0.3506, 0, 0.9434]], "relaxed_in": "r²SCAN", "starting_structure": "a guess, made by putting other elements into a known structure and scaling its cell"}, "values": {"filled_shells": {"Ni 3d": {"electrons_per_atom": 9.0, "centre_eV": -1.74, "lower_mark_eV": -3.0, "upper_mark_eV": -0.8}, "Sn 5s": {"electrons_per_atom": 1.6, "centre_eV": -7.65, "lower_mark_eV": -9.3, "upper_mark_eV": -3.5}, "Sn 5p": {"electrons_per_atom": 3.2, "centre_eV": -2.79, "lower_mark_eV": -5.2, "upper_mark_eV": -0.7}}, "states_at_the_fermi_level_per_eV_per_atom": 0.46, "mean_states_per_eV_per_atom_in_ranges_from_the_fermi_level": {"−1.5 to 0 eV": 1.4, "−0.3 to 0 eV": 0.65, "0 to 0.3 eV": 0.48, "0 to 1.5 eV": 0.46}, "shares_at_the_fermi_level_percent": {"Ni 3d": 51, "Sn 5p": 26, "Sr 4d": 12, "Sn 5s": 3, "the rest": 7}, "states_at_the_fermi_level_per_eV_per_atom_of_its_element": {"Sr 4d": 0.32, "Ni 3d": 0.52, "Sn 5s": 0.039, "Sn 5p": 0.34}}, "ground_state": {"method": "r²SCAN", "program": "our DFT code", "energy_above_hull_meV_per_atom": 48, "magnetic_order": "none"}, "notes_on_the_results": {"notes": ["Within 1.5 eV of the Fermi level the density of states, per eV and atom and averaged over about 0.1 eV, is highest (2.49) at −1.35 eV. It stays above half of that from −2.73 to −0.78 eV, which reaches beyond those 1.5 eV. Within 1.5 eV of the Fermi level it is lowest (0.31) at the upper end of that range.", "The remaining notes are on the crystal's structure and ground state.", "The crystal's relaxation moved far from the starting structure."]}, "run_times": {"this_property": ["Our DFT code, r²SCAN single point with density of states, 2 runs (11 atoms, 9×9×9 k-mesh, 17×17×17 k-mesh for the density of states): 2.6 to 2.7 min each on 16 vCPUs (AMD EPYC).", "Of these, the runs added for the analysis of the shells (methods run: r²SCAN) used 42 vCPU-minutes.", "Of these, the runs added for the analysis of the Fermi level (methods run: r²SCAN) used 43 vCPU-minutes.", "A calculation may also rest on runs that weren't added for it."]}}